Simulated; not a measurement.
{"formula": "CsLu5Se8", "space_group": "C2/m", "property": "band gap", "method": {"name": "HSE06, without phonons or spin–orbit coupling, but for the values that name the coupling", "program": "dft", "known_error": "In our tests on 150 semiconductors to which it gave 1 to 4 eV, HSE06 missed the measured gap by 0.3 eV on average, and was up to about 1 eV too narrow in ionic ones."}, "notes": ["HSE06's band edges were sought on its k-mesh, at points where the ground state's bands lie at or near their edges, and where its own levels pointed to a narrower gap. So a place that symmetry doesn't fix is usually taken from those bands, and is only rough.", "The change that spin–orbit coupling makes to the gap is from HSE06 made self-consistent with it.", "In our tests on 16 gaps under 4 eV, HSE06 with the coupling was 0.2 eV narrower than measured on average, and it can be 1 eV narrower in an ionic crystal.", "Coordinates of k are in the reciprocal axes of the conventional cell."], "values": {"band_gap_eV": 2.37, "gap_type": "indirect", "valence_top_at": "Γ", "conduction_bottom_at": "zone-boundary point k = (1, 0, 0)", "least_direct_gap_eV": 2.55, "least_direct_gap_at": "near k = (0.22, 0, 0.02)", "band_gap_with_spin_orbit_eV": 2.21, "least_direct_gap_with_spin_orbit_eV": 2.41}, "structure": {"cell": {"a": 20.547, "b": 4.019, "c": 9.859, "beta": 103.79}, "sites": [["Cs", "2a", 0, 0, 0], ["Lu", "2d", 0, 0.5, 0.5], ["Lu", "4i", 0.1564, 0, 0.4615], ["Lu", "4i", 0.2031, 0, 0.8439], ["Se", "4i", 0.0766, 0, 0.6558], ["Se", "4i", 0.2678, 0, 0.3477], ["Se", "4i", 0.3329, 0, 0.0019], ["Se", "4i", 0.4162, 0, 0.6863]], "relaxed_in": "r²SCAN+rVV10", "starting_structure": "a guess, made by putting other elements into a known structure and scaling its cell"}, "ground_state": {"method": "r²SCAN+rVV10", "program": "dft", "energy_above_hull_meV_per_atom": 4, "band_gap_eV": 1.91, "magnetic_order": "none"}, "run_times": {"this_property": ["HSE06 single point with band energies, 2 runs (14 atoms): 26 s (15 k-points, bands at 6 k-points) and 50 s (36 k-points, bands at 4 k-points) on 16 vCPUs (Intel Xeon).", "r²SCAN+SOC single point with band energies (14 atoms, 25 k-points, with a search for the band edges over many further k-points): 64 s on 16 vCPUs (Intel Xeon).", "HSE06+SOC single point with band energies (14 atoms, 15 k-points, bands at 2 k-points): 2.4 min on 32 vCPUs (Intel Xeon).", "r²SCAN single point (14 atoms, 24 k-points): 20 s on 4 vCPUs (Intel Xeon).", "r²SCAN single point (14 atoms, 108 k-points): 12 s on 16 vCPUs (Intel Xeon).", "r²SCAN single point with band energies (14 atoms, 24 k-points, bands at 77 k-points): 23 s on 16 vCPUs (Intel Xeon).", "r²SCAN single point with band energies, 2 runs (14 atoms, 24 k-points): 25 s (bands at 10 k-points) and 33 s (bands at 21 k-points) on 4 vCPUs (Intel Xeon).", "Together these used 2.1 vCPU-hours."]}}